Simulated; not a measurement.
{"formula": "Y8NiCu2", "space_group": "C2/m", "property": "altermagnetism and spin splitting", "method": {"name": "r²SCAN", "program": "dft", "known_error": "Its classing of a given order agreed with a second analysis for all 137 antiferromagnets in our tests, so it is as sure as the calculated order and structure."}, "notes": ["The remaining notes are on the crystal's structure and ground state.", "r²SCAN can give a metal moments that are too large, or that the real one lacks, and can choose the wrong order."], "caution": "The crystal's structure or ground state is in some doubt; see the notes after the results.", "values": {"is_altermagnet": false, "largest_spin_moment_within_a_sphere_μB": 0.54}, "structure": {"cell": {"a": 17.383, "b": 5.107, "c": 6.674, "beta": 106.64}, "sites": [["Y", "4i", 0.0891, 0, 0.4406], ["Y", "4i", 0.1673, 0, 0.9771], ["Y", "4i", 0.3002, 0, 0.6712], ["Y", "4i", 0.4655, 0, 0.2064], ["Ni", "2a", 0, 0, 0], ["Cu", "4i", 0.3147, 0, 0.2732]], "relaxed_in": "r²SCAN", "starting_structure": "a guess, made by putting other elements into a known structure and scaling its cell"}, "ground_state": {"method": "r²SCAN", "program": "dft", "energy_above_hull_meV_per_atom": 51, "magnetic_order": "antiferromagnetic", "kind_of_order_is_decided_in_this_method": false}, "notes_on_the_results": {"notes": ["In the calculated order, spins are parallel out to 8.40 Å, and opposed in all of the Ni–Ni pairs at 9.06 Å and in all at 9.66 Å. The real crystal's pattern can be another.", "It isn't an altermagnet, since a translation takes one spin's atoms to the other's, which makes the two spins' bands the same at every k-point. None of the orders that were searched is one.", "The remaining notes are on the crystal's structure and ground state.", "The magnetic order is undecided, since the lowest states are too close to rank with confidence."]}}